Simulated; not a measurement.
{"material": "F-43m InAs(110) on F-43m AlAs(100)", "family": "junctions of semiconductors and insulators", "design": {"substrate": "AlAs", "film": "InAs", "fit": 1}, "method": "One abrupt interface between two stoichiometric slabs in vacuum, at 0 K, with the film strained to the substrate. Indices are on the axes of each space group's standard setting. Each crystal was relaxed beforehand in r²SCAN+rVV10 in VASP. The learned potential PET-MAD ranked its faces and endings, and with D3 chose the arrangement, and but for magnetic metals and some other magnets set the film's thinning and inner displacements and each slab's far face, which DFT holds as they are. r²SCAN+rVV10 in our DFT code (PAW, 480 eV, dipole correction) relaxed up to 6 Å on each side of the interface, and the same atoms of each slab alone, for up to three pairs of endings. The values are those of the pair with the highest work of separation less the cost of its two cuts, which is the potential's less what the bare slabs gain in DFT. Band edges are those of the unstrained bulk crystals in HSE06, plus any spin–orbit shift from r²SCAN in VASP, lined up by the atoms' potentials in each slab's middle, and followed to the interface along any field there.", "check_against_measurements": {"summary": "The valence offsets were compared with published measurements on 103 pairs, whatever face was measured, and the conduction offsets on 40, many of them derived from measured gaps. They were 0.91 and 0.93 eV off (root mean square). Half of the valence offsets were within 0.38 eV, but 19 missed by over 1 eV, and the worst by 3.9 eV. Sorted afterwards, those with a face that is said to be made neutral by a partly filled plane, or with a warning of a field, did no better than predicting no change, and those with a gap of over 6 eV were about 1.2 eV off. The work and the dipole are unchecked. About a fifth of the library was added after this comparison: most of its magnets, ordered alloys and semimetals, every crystal of over 24 atoms, and those with Pr, Nd or a noble gas.", "properties": {"valence offset": {"bar": "missed, with a mean error in a change of 0.92 eV, against a bar of 0.35 and 1.76 for predicting no change", "least_change_taken_as_resolved": "0.95 eV"}, "conduction offset": {"bar": "missed, with a mean error in a change of 0.70 eV, against a bar of 0.35 and 1.42 for predicting no change", "least_change_taken_as_resolved": "0.95 eV"}}}, "known_limit": "Our DFT code often warns that a k-mesh, which is shifted off Γ, lacks the crystal's symmetry. For 107 bulk crystals with that warning, the HSE06 gaps were within 0.1 eV of VASP's. Its effect on the slabs is untested.", "warnings": ["Nothing tests how far the two crystals would react in time, or whether this interface could be grown. Other faces, endings or oxygen contents can give very different values."], "caution": "Some of these results are doubtful; see the notes after them.", "substrate": {"formula": "AlAs", "space_group": "F-43m", "lattice_lengths_A": [5.667, 5.667, 5.667], "face": "(100)", "cells_in_the_ending": 2, "outer_planes_before_relaxing": "As, Al₂ at 1.4 Å, As₂ at 2.8 Å", "on_the_relaxed_bare_face": "each element's outermost atom lies at a depth of 0.0 Å for As and 1.8 Å for Al", "hse06_gap_eV": 1.98, "r2scan_rvv10_gap_without_spin_orbit_coupling_eV": 1.76, "spin_orbit_coupling_included": true, "bare_ionisation_energy_eV": 6.66, "bare_electron_affinity_eV": 4.69}, "film": {"formula": "InAs", "space_group": "F-43m", "lattice_lengths_A": [6.088, 6.088, 6.088], "face": "(110)", "cells_in_the_ending": 1, "outer_planes_before_relaxing": "InAs, InAs at 2.2 Å", "on_the_relaxed_bare_face": "each element's outermost atom lies at a depth of 0.0 Å for As and 0.7 Å for In", "note": "The lattice lengths are the unstrained crystal's, and the bare levels the strained film's.", "hse06_gap_eV": 0.29, "r2scan_rvv10_gap_without_spin_orbit_coupling_eV": 0.12, "spin_orbit_coupling_included": true, "bare_ionisation_energy_eV": 5.18, "bare_electron_affinity_eV": 4.89}, "fit": "6 cells of InAs(110) on 10 of AlAs(100), with [1-10] along [02-1], in 160.6 Å² and 272 atoms; the film is strained by +4.1% and −1.9% in the plane and −1.3% along its normal", "values": {"valence_offset_eV": 0.55, "conduction_offset_eV": -1.14, "work_of_separation_J_per_m2": 1.07, "shortest_distance_across_A": 2.42, "interface_dipole_eV": -0.93, "alignment": "straddling (type I), with the lower conduction edge in InAs and the higher valence edge in InAs"}, "standard_errors": {}, "definitions": {"valence_offset_eV": "The film's valence edge less the substrate's.", "conduction_offset_eV": "The film's conduction edge less the substrate's.", "work_of_separation_J_per_m2": "The energy to part the interface into two relaxed slabs, with the film still strained.", "shortest_distance_across_A": "The shortest distance between an atom of the substrate and one of the film.", "interface_dipole_eV": "How far joining raises the film's levels against the substrate's, from where a common vacuum level puts them."}, "search": ["the learned potential PET-MAD, with D3's dispersion, relaxed 32 placings of 2 pairs of endings, and has a work of separation of 0.97 J/m² for this one", "AlAs(100) is made neutral by a partly filled outer plane, and ends, before relaxing and in 2 cells of its face, in As, Al₂ at 1.4 Å, As₂ at 2.8 Å", "InAs ends, before relaxing and in one cell of its face, in InAs, InAs at 2.2 Å"], "other_endings": ["in the same DFT with AlAs ending in Al, As₂ at 1.4 Å, Al₂ at 2.8 Å, which ranks 0.12 J/m² behind: valence offset +0.23 eV, conduction offset −1.46 eV, dipole −0.32 eV and work of separation 0.64 J/m², with a bare ionisation energy of 5.73 eV for AlAs and As–Al nearest across (its joined cell's furthest atom, of Al, moved 1.61 Å; less sure, for a rearranged joined cell and a rearranged bare slab)"], "bonding": "shortest distance across 2.42 Å (As–As, the film's atom first); contacts within 1.17 times their covalent radii and 0.7 Å of both atoms' shortest: As–As 1.9 per nm² at 2.42–2.51 Å, As–Al 3.7 per nm² at 2.47–2.60 Å, In–As 2.5 per nm² at 2.57–2.66 Å, In–Al 1.9 per nm² at 2.67–3.04 Å", "structure": {"cell_A": [[-4.007, 12.022, 0.0], [-12.022, -4.007, 0.0], [0.0, 0.0, 56.0]], "symbols": "As Al Al As As Al Al As As Al Al As As Al Al As As Al Al As As Al Al As As Al Al As As Al Al As As Al Al As As Al Al As As Al Al As As Al Al As As Al Al As As Al Al As As Al Al As As Al Al As As Al Al As As Al Al As As Al Al As As Al Al As As Al Al As As Al Al As As Al Al As As Al Al As As Al Al As As Al Al As As Al Al As As Al Al As As Al Al As As Al Al As As Al Al As As Al Al As As Al Al As As Al Al As As Al Al As In As In As In As In As In As In As In As In As In As In As In As In As In As In As In As In As In As In As In As In As In As In As In As In As In As In As In As In As In As In As In As In As In As In As In As In As In As In As In As In As In As In As In As In As In As In As In As In As In As In As In As In As In As In As In As In As In As In As In As In As In As In As In As In As In As In As", "substrate_atoms": 140, "positions_from_the_learned_potential_A": [[-10.02, 3.98, 6.62], [-11.5, 4.01, 8.42], [-8.54, 4.01, 8.42], [-8.01, 6.01, 9.74], [-8.01, 2.0, 9.73], [-10.02, 6.03, 11.16], [-10.02, 1.98, 11.16], [-10.02, 4.01, 12.57], [-6.01, 4.01, 12.57], [-8.01, 0.0, 13.99], [-8.01, 4.01, 13.99], [-8.01, 6.01, 15.41], [-8.01, 2.0, 15.41], [-10.02, 6.01, 16.82], [-10.02, 2.0, 16.82], [-10.02, 4.01, 18.24], [-6.01, 4.01, 18.24], [-8.01, 0.0, 19.66], [-8.01, 4.01, 19.66], [-8.01, 6.02, 21.09], [-8.04, 2.0, 20.98], [-6.09, 2.03, 22.4], [-6.01, 6.02, 22.53], [-10.01, 3.96, 23.77], [-6.09, 3.96, 23.86], [-7.79, 0.05, 25.43], [-8.12, 4.07, 25.32], [-7.48, 2.13, 26.63], [-14.02, 7.99, 6.62], [-15.51, 8.01, 8.42], [-12.55, 8.02, 8.42], [-8.01, -2.0, 9.74], [-12.02, 6.01, 9.73], [-10.02, -1.98, 11.16], [-14.02, 5.99, 11.16], [-14.03, 8.01, 12.57], [-10.02, 8.01, 12.57], [-12.02, 4.01, 13.99], [-12.02, 8.01, 13.99], [-8.01, -2.0, 15.41], [-12.02, 6.01, 15.41], [-10.02, -2.0, 16.82], [-14.03, 6.01, 16.82], [-14.03, 8.01, 18.24], [-10.02, 8.01, 18.24], [-12.02, 4.01, 19.66], [-12.02, 8.01, 19.66], [-8.02, -2.01, 21.06], [-12.12, 6.02, 21.12], [-10.07, 6.03, 22.44], [-5.96, -1.96, 22.36], [-14.1, 8.1, 24.27], [-10.07, 8.1, 23.74], [-11.93, 4.04, 25.23], [-11.87, 8.25, 25.39], [-11.23, 6.09, 26.44], [-2.0, 3.98, 6.62], [-3.48, 4.01, 8.42], [-12.55, 0.0, 8.42], [-12.02, 2.0, 9.74], [-12.02, -2.0, 9.73], [-14.03, 2.03, 11.16], [-2.0, 1.98, 11.16], [-2.0, 4.01, 12.57], [-10.02, 0.0, 12.57], [-0.0, 0.0, 13.99], [-12.02, 0.0, 13.99], [-12.02, 2.0, 15.41], [-12.02, -2.0, 15.41], [-14.03, 2.0, 16.82], [-2.0, 2.0, 16.82], [-2.0, 4.01, 18.24], [-10.02, 0.0, 18.24], [-0.0, 0.0, 19.66], [-12.02, 0.0, 19.66], [-12.06, 2.0, 21.08], [-11.92, -2.02, 21.06], [-9.96, -2.06, 22.57], [-10.0, 1.97, 22.39], [-2.1, 3.95, 23.66], [-9.81, 0.04, 23.88], [-12.24, -3.32, 25.67], [-12.01, -0.17, 24.78], [-12.36, -1.11, 26.83], [-6.01, 7.99, 6.62], [-7.49, 8.01, 8.42], [-4.53, 8.02, 8.42], [-4.01, 10.02, 9.74], [-4.0, 6.01, 9.73], [-6.01, 10.04, 11.16], [-6.01, 5.99, 11.16], [-6.01, 8.01, 12.57], [-14.03, 4.01, 12.57], [-4.01, 4.01, 13.99], [-4.01, 8.01, 13.99], [-4.01, 10.02, 15.41], [-4.01, 6.01, 15.41], [-6.01, 10.02, 16.82], [-6.01, 6.01, 16.82], [-6.01, 8.01, 18.24], [-14.03, 4.01, 18.24], [-4.01, 4.01, 19.66], [-4.01, 8.01, 19.66], [-3.99, 10.02, 21.14], [-4.05, 6.03, 21.07], [-2.06, 6.07, 22.47], [-14.08, 6.1, 22.68], [-5.98, 7.93, 24.11], [-14.08, 4.01, 24.07], [-4.07, 3.13, 25.05], [-3.97, 7.53, 25.58], [-3.9, 5.14, 26.31], [-6.01, -0.02, 6.62], [-7.49, -0.0, 8.42], [-4.53, 0.0, 8.42], [-4.01, 2.0, 9.74], [-8.01, 10.02, 9.73], [-6.01, 2.03, 11.16], [-10.02, 9.99, 11.16], [-6.01, 0.0, 12.57], [-2.0, 0.0, 12.57], [-8.01, 8.01, 13.99], [-4.01, 0.0, 13.99], [-4.01, 2.0, 15.41], [-8.01, 10.02, 15.41], [-6.01, 2.0, 16.82], [-6.01, -2.0, 16.82], [-6.01, 0.0, 18.24], [-2.0, 0.0, 18.24], [-8.01, 8.01, 19.66], [-4.01, 0.0, 19.66], [-4.04, 2.0, 21.04], [-7.9, 10.02, 21.09], [-5.93, 9.97, 22.64], [-1.97, 1.93, 22.32], [-6.01, 0.03, 23.76], [-1.91, 0.08, 23.93], [-8.19, 8.09, 25.29], [-4.01, 0.14, 25.16], [-8.47, 10.17, 26.49], [-4.72, 5.65, 48.63], [-2.8, 4.07, 49.38], [-13.49, 0.51, 47.12], [-12.66, 3.01, 47.0], [-5.12, 5.53, 44.87], [-2.94, 4.03, 44.93], [-13.49, 0.52, 42.78], [-12.65, 3.02, 42.78], [-9.82, -0.48, 40.66], [-2.97, 4.03, 40.66], [-13.49, 0.52, 38.53], [-11.32, -0.98, 38.53], [-5.14, 5.53, 36.41], [-2.97, 4.03, 36.41], [-13.49, 0.52, 34.28], [-12.65, 3.02, 34.29], [-5.17, 5.52, 32.16], [-3.0, 3.98, 32.17], [-13.3, 0.6, 30.25], [-12.59, 3.12, 30.0], [-5.42, 5.79, 28.35], [-3.2, 4.27, 28.5], [-10.73, 3.65, 48.63], [-8.81, 2.06, 49.38], [-7.48, 2.51, 47.12], [-6.65, 5.02, 47.0], [-11.14, 3.53, 44.87], [-8.95, 2.03, 44.93], [-7.48, 2.52, 42.78], [-6.64, 5.03, 42.78], [-3.81, 1.52, 40.66], [-8.98, 2.02, 40.66], [-7.48, 2.52, 38.53], [-5.31, 1.02, 38.53], [-11.16, 3.52, 36.41], [-8.98, 2.02, 36.41], [-7.48, 2.52, 34.28], [-6.64, 5.03, 34.29], [-11.11, 3.56, 32.19], [-8.98, 2.0, 32.22], [-7.48, 2.44, 30.1], [-6.98, 5.04, 30.21], [-11.52, 2.86, 27.6], [-9.23, 1.72, 28.24], [-3.39, 1.65, 48.63], [-1.46, 0.06, 49.38], [-12.16, -3.5, 47.12], [-11.32, -0.99, 47.0], [-3.79, 1.52, 44.87], [-1.6, 0.03, 44.93], [-12.16, -3.49, 42.78], [-11.32, -0.98, 42.78], [-12.49, 7.53, 40.66], [-1.63, 0.02, 40.66], [-12.16, -3.49, 38.53], [-13.99, 7.03, 38.53], [-3.81, 1.52, 36.41], [-1.63, 0.02, 36.41], [-12.16, -3.49, 34.28], [-11.32, -0.98, 34.29], [-3.86, 1.45, 32.08], [-1.63, 0.01, 32.15], [-12.14, -3.45, 30.06], [-11.24, -1.02, 30.28], [-3.59, 1.72, 27.7], [-1.41, 0.08, 27.83], [-9.4, -0.36, 48.63], [-7.47, -1.94, 49.38], [-6.15, -1.5, 47.12], [-5.31, 1.01, 47.0], [-9.8, -0.48, 44.87], [-7.61, -1.98, 44.93], [-6.15, -1.49, 42.78], [-5.31, 1.02, 42.78], [-6.48, 9.53, 40.66], [-7.64, -1.99, 40.66], [-6.15, -1.49, 38.53], [-7.98, 9.03, 38.53], [-9.82, -0.48, 36.41], [-7.64, -1.99, 36.41], [-6.15, -1.49, 34.28], [-5.31, 1.02, 34.29], [-9.68, -0.52, 32.3], [-7.54, -1.99, 32.02], [-6.11, -1.46, 29.73], [-5.26, 1.05, 29.78], [-10.01, -0.88, 27.97], [-7.71, -1.87, 27.14], [-6.06, 9.66, 48.63], [-4.13, 8.08, 49.38], [-14.83, 4.51, 47.12], [-13.99, 7.02, 47.0], [-6.46, 9.54, 44.87], [-4.27, 8.04, 44.93], [-14.83, 4.52, 42.78], [-13.99, 7.03, 42.78], [-11.16, 3.52, 40.66], [-4.31, 8.03, 40.66], [-14.83, 4.52, 38.53], [-12.65, 3.02, 38.53], [-6.48, 9.53, 36.41], [-4.31, 8.03, 36.41], [-14.83, 4.52, 34.28], [-13.99, 7.03, 34.29], [-6.44, 9.54, 32.23], [-4.28, 8.02, 32.12], [-14.8, 4.58, 30.01], [-13.94, 7.08, 30.05], [-6.48, 9.75, 28.06], [-4.4, 8.2, 27.92], [-12.07, 7.66, 48.63], [-10.14, 6.07, 49.38], [-8.82, 6.52, 47.12], [-7.98, 9.02, 47.0], [-12.47, 7.53, 44.87], [-10.28, 6.04, 44.93], [-8.82, 6.53, 42.78], [-7.98, 9.03, 42.78], [-5.14, 5.53, 40.66], [-10.32, 6.03, 40.66], [-8.82, 6.53, 38.53], [-6.64, 5.03, 38.53], [-12.49, 7.53, 36.41], [-10.32, 6.03, 36.41], [-8.82, 6.53, 34.28], [-7.98, 9.03, 34.29], [-12.49, 7.56, 32.22], [-10.34, 6.06, 32.19], [-9.02, 6.73, 29.93], [-7.94, 9.11, 30.12], [-11.63, 7.27, 28.77], [-8.76, 6.08, 26.73]], "relaxed_positions_A": [[-10.02, 3.98, 6.62], [-11.5, 4.01, 8.42], [-8.54, 4.01, 8.42], [-8.01, 6.01, 9.74], [-8.01, 2.0, 9.73], [-10.02, 6.03, 11.16], [-10.02, 1.98, 11.16], [-10.02, 4.01, 12.57], [-6.01, 4.01, 12.57], [-8.01, 0.0, 13.99], [-8.01, 4.01, 13.99], [-8.01, 6.01, 15.41], [-8.01, 2.0, 15.41], [-10.02, 6.01, 16.82], [-10.02, 2.0, 16.82], [-10.02, 4.01, 18.24], [-6.01, 4.01, 18.24], [-8.01, 0.0, 19.66], [-8.01, 4.01, 19.66], [-8.01, 6.02, 21.09], [-8.04, 2.0, 20.98], [-6.09, 2.01, 22.4], [-6.0, 6.02, 22.54], [-10.0, 3.96, 23.78], [-6.08, 3.95, 23.85], [-7.8, 0.06, 25.44], [-8.1, 4.05, 25.34], [-7.43, 2.12, 26.65], [-14.02, 7.99, 6.62], [-15.51, 8.01, 8.42], [-12.55, 8.02, 8.42], [-8.01, -2.0, 9.74], [-12.02, 6.01, 9.73], [-10.02, -1.98, 11.16], [-14.02, 5.99, 11.16], [-14.03, 8.01, 12.57], [-10.02, 8.01, 12.57], [-12.02, 4.01, 13.99], [-12.02, 8.01, 13.99], [-8.01, -2.0, 15.41], [-12.02, 6.01, 15.41], [-10.02, -2.0, 16.82], [-14.03, 6.01, 16.82], [-14.03, 8.01, 18.24], [-10.02, 8.01, 18.24], [-12.02, 4.01, 19.66], [-12.02, 8.01, 19.66], [-8.02, -2.01, 21.07], [-12.11, 6.02, 21.12], [-10.07, 6.03, 22.45], [-5.96, -1.97, 22.38], [-14.11, 8.1, 24.27], [-10.06, 8.09, 23.76], [-11.94, 4.03, 25.24], [-11.88, 8.21, 25.4], [-11.24, 6.07, 26.5], [-2.0, 3.98, 6.62], [-3.48, 4.01, 8.42], [-12.55, 0.0, 8.42], [-12.02, 2.0, 9.74], [-12.02, -2.0, 9.73], [-14.03, 2.03, 11.16], [-2.0, 1.98, 11.16], [-2.0, 4.01, 12.57], [-10.02, 0.0, 12.57], [0.0, 0.0, 13.99], [-12.02, 0.0, 13.99], [-12.02, 2.0, 15.41], [-12.02, -2.0, 15.41], [-14.03, 2.0, 16.82], [-2.0, 2.0, 16.82], [-2.0, 4.01, 18.24], [-10.02, 0.0, 18.24], [0.0, 0.0, 19.66], [-12.02, 0.0, 19.66], [-12.05, 2.0, 21.08], [-11.91, -2.02, 21.05], [-9.97, -2.05, 22.59], [-10.0, 1.98, 22.41], [-2.09, 3.95, 23.63], [-9.82, 0.04, 23.89], [-12.22, -3.32, 25.68], [-12.02, -0.09, 24.81], [-12.4, -1.1, 26.83], [-6.01, 7.99, 6.62], [-7.49, 8.01, 8.42], [-4.53, 8.02, 8.42], [-4.01, 10.02, 9.74], [-4.0, 6.01, 9.73], [-6.01, 10.04, 11.16], [-6.01, 5.99, 11.16], [-6.01, 8.01, 12.57], [-14.03, 4.01, 12.57], [-4.01, 4.01, 13.99], [-4.01, 8.01, 13.99], [-4.01, 10.02, 15.41], [-4.01, 6.01, 15.41], [-6.01, 10.02, 16.82], [-6.01, 6.01, 16.82], [-6.01, 8.01, 18.24], [-14.03, 4.01, 18.24], [-4.01, 4.01, 19.66], [-4.01, 8.01, 19.66], [-3.99, 10.02, 21.14], [-4.05, 6.04, 21.06], [-2.06, 6.08, 22.46], [-14.08, 6.1, 22.68], [-5.98, 7.93, 24.11], [-14.08, 4.01, 24.06], [-4.04, 3.18, 25.04], [-3.97, 7.54, 25.58], [-3.93, 5.16, 26.34], [-6.01, -0.02, 6.62], [-7.49, -0.0, 8.42], [-4.53, 0.0, 8.42], [-4.01, 2.0, 9.74], [-8.01, 10.02, 9.73], [-6.01, 2.03, 11.16], [-10.02, 9.99, 11.16], [-6.01, 0.0, 12.57], [-2.0, 0.0, 12.57], [-8.01, 8.01, 13.99], [-4.01, 0.0, 13.99], [-4.01, 2.0, 15.41], [-8.01, 10.02, 15.41], [-6.01, 2.0, 16.82], [-6.01, -2.0, 16.82], [-6.01, 0.0, 18.24], [-2.0, 0.0, 18.24], [-8.01, 8.01, 19.66], [-4.01, 0.0, 19.66], [-4.04, 1.99, 21.04], [-7.9, 10.02, 21.09], [-5.93, 9.97, 22.64], [-1.95, 1.92, 22.32], [-6.0, 0.02, 23.78], [-1.89, 0.08, 23.94], [-8.18, 8.08, 25.31], [-3.99, 0.07, 25.18], [-8.5, 10.14, 26.55], [-4.72, 5.65, 48.65], [-2.79, 4.06, 49.39], [-13.49, 0.5, 47.13], [-12.65, 3.0, 47.02], [-5.12, 5.52, 44.89], [-2.93, 4.02, 44.95], [-13.49, 0.51, 42.8], [-12.65, 3.02, 42.8], [-9.82, -0.49, 40.67], [-2.96, 4.02, 40.68], [-13.49, 0.51, 38.55], [-11.31, -0.99, 38.55], [-5.14, 5.52, 36.43], [-2.96, 4.02, 36.43], [-13.49, 0.51, 34.3], [-12.65, 3.02, 34.3], [-5.17, 5.52, 32.16], [-3.0, 3.98, 32.19], [-13.33, 0.6, 30.22], [-12.59, 3.11, 30.01], [-5.53, 5.85, 28.32], [-3.32, 4.28, 28.56], [-10.73, 3.64, 48.65], [-8.8, 2.06, 49.39], [-7.48, 2.5, 47.13], [-6.64, 5.01, 47.02], [-11.13, 3.52, 44.89], [-8.94, 2.02, 44.95], [-7.48, 2.51, 42.8], [-6.64, 5.02, 42.8], [-3.8, 1.51, 40.67], [-8.98, 2.01, 40.68], [-7.48, 2.51, 38.55], [-5.3, 1.01, 38.55], [-11.15, 3.51, 36.43], [-8.98, 2.01, 36.43], [-7.48, 2.51, 34.3], [-6.64, 5.02, 34.3], [-11.11, 3.56, 32.2], [-8.98, 2.0, 32.24], [-7.48, 2.44, 30.11], [-7.01, 5.05, 30.23], [-11.52, 2.84, 27.6], [-9.21, 1.72, 28.24], [-3.38, 1.64, 48.65], [-1.46, 0.05, 49.39], [-12.15, -3.51, 47.13], [-11.32, -1.0, 47.02], [-3.78, 1.51, 44.89], [-1.6, 0.02, 44.95], [-12.15, -3.5, 42.8], [-11.31, -0.99, 42.8], [-12.49, 7.52, 40.67], [-1.63, 0.01, 40.68], [-12.15, -3.5, 38.55], [-13.98, 7.02, 38.55], [-3.8, 1.51, 36.43], [-1.63, 0.01, 36.43], [-12.15, -3.5, 34.3], [-11.31, -0.99, 34.3], [-3.87, 1.45, 32.08], [-1.64, 0.01, 32.18], [-12.14, -3.43, 30.1], [-11.25, -0.99, 30.3], [-3.56, 1.74, 27.67], [-1.38, 0.08, 27.86], [-9.39, -0.36, 48.65], [-7.47, -1.95, 49.39], [-6.14, -1.5, 47.13], [-5.3, 1.0, 47.02], [-9.79, -0.49, 44.89], [-7.61, -1.99, 44.95], [-6.14, -1.49, 42.8], [-5.3, 1.01, 42.8], [-6.48, 9.53, 40.67], [-7.64, -1.99, 40.68], [-6.14, -1.49, 38.55], [-7.97, 9.03, 38.55], [-9.82, -0.49, 36.43], [-7.64, -1.99, 36.43], [-6.14, -1.49, 34.3], [-5.3, 1.01, 34.3], [-9.67, -0.53, 32.31], [-7.51, -1.98, 32.0], [-6.09, -1.45, 29.63], [-5.24, 1.06, 29.77], [-10.06, -0.87, 27.98], [-7.79, -1.89, 27.16], [-6.05, 9.65, 48.65], [-4.13, 8.07, 49.39], [-14.82, 4.51, 47.13], [-13.99, 7.01, 47.02], [-6.46, 9.53, 44.89], [-4.27, 8.03, 44.95], [-14.82, 4.52, 42.8], [-13.98, 7.02, 42.8], [-11.15, 3.51, 40.67], [-4.3, 8.02, 40.68], [-14.82, 4.52, 38.55], [-12.65, 3.02, 38.55], [-6.48, 9.53, 36.43], [-4.3, 8.02, 36.43], [-14.82, 4.52, 34.3], [-13.98, 7.02, 34.3], [-6.44, 9.53, 32.24], [-4.28, 8.02, 32.13], [-14.78, 4.59, 30.02], [-13.95, 7.09, 30.05], [-6.46, 9.76, 28.07], [-4.36, 8.22, 27.93], [-12.06, 7.65, 48.65], [-10.14, 6.06, 49.39], [-8.81, 6.51, 47.13], [-7.98, 9.02, 47.02], [-12.47, 7.53, 44.89], [-10.28, 6.03, 44.95], [-8.81, 6.52, 42.8], [-7.97, 9.03, 42.8], [-5.14, 5.52, 40.67], [-10.31, 6.02, 40.68], [-8.81, 6.52, 38.55], [-6.64, 5.02, 38.55], [-12.49, 7.52, 36.43], [-10.31, 6.02, 36.43], [-8.81, 6.52, 34.3], [-7.97, 9.03, 34.3], [-12.49, 7.57, 32.22], [-10.33, 6.06, 32.2], [-9.04, 6.75, 29.91], [-7.93, 9.11, 30.14], [-11.64, 7.35, 28.8], [-8.75, 6.07, 26.76]], "largest_force_eV_per_A": 0.022}, "notes_on_the_results": {"warnings": ["Alone, the slab of AlAs has states deep in its gap, as a face that isn't fully reconstructed does. Its bare levels, the dipole and the work may therefore be far from a real surface's, and so may the line-up where the crystals hardly bond.", "r²SCAN all but closes InAs's gap, so its edges are less sure.", "The joined cell has rearranged, moving an atom of As in InAs by 2.0 Å, and another search could end elsewhere.", "The crystals have begun to react or mix, and the values include that. These atoms have lost at least half of their shortest bonds to their own crystal, and are bonded to the other: 1 As of InAs (from In to As)."]}, "run_times": ["structure search with the learned potential PET-MAD and D3 (272 atoms): 562 s on 16 vCPUs (AMD EPYC).", "r²SCAN+rVV10 potentials and edges of a bulk crystal in our DFT code, 2 runs (2 atoms): 4 s each on 16 vCPUs (AMD EPYC).", "HSE06 band edges of a bulk crystal in our DFT code, 2 runs (2 atoms): 6 s each on 16 vCPUs (AMD EPYC).", "r²SCAN+rVV10 relaxation of a slab in our DFT code, 5 runs (132 to 272 atoms): 148 to 1,384 s each on 16 vCPUs (AMD EPYC, Intel Xeon).", "r²SCAN+rVV10 single point of a slab in our DFT code, 5 runs (132 to 272 atoms): 134 to 615 s each on 16 vCPUs (AMD EPYC, Intel Xeon)."]}